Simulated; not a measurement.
{"subject": "Diffusion of Zn along the coincidence interface of Rh(111) with O-terminated α-quartz SiO2(0001)", "series": ["Solutes and the host's own atoms diffusing along the coincidence interface of Rh(111) with O-terminated α-quartz SiO2(0001), in which the moving element changes", "Diffusion of Zn along interfaces of Rh (fcc), in which the liner or cap changes"], "method": "Plane-wave PAW r²SCAN, at a cutoff of 540 eV, with no spin–orbit coupling, zero-point energy, tunnelling or entropy. The periodic cell has 160 sites and one defect, 9.7 Å from its images. Its size is fixed, as are the atoms at its second interface, 14.8 Å away through the Rh and 11.1 Å on the other side. The perfect crystal's cell has 108 sites, and meshes that are about as dense. A learned potential proposed the defect's forms and the hops between them, some of several atoms at once, from 4.5 Å into the Rh, where heights are negative, to 1.0 Å beyond the interface. The guest wasn't tried on the sites of the SiO2 or inside that, where it may lie lower. An optimiser of ours then relaxed on r²SCAN's forces the forms that might be lowest, and the forms and saddles of the lowest routes, aiming at 0.03 eV/Å, on 6 k-points and with a Gaussian smearing of 0.25 eV. Those runs had no spin. It passed by those of the host's hops that the potential, corrected by the case's DFT results, put about 0.3 eV or more under their route's top. For some lesser hop it found only a path that stays under the route's top, and no saddle. Hops in which atoms pass from site to site in a ring round the cell were left out. Each relaxed hop was traced from end to end, in steps that move no atom by more than about 1 Å, so a short one may have no points but its ends and its top. No frequencies were calculated. Each energy is a single point on 28 k-points, with a search for lower electronic states, extrapolated from a smearing of 0.15 eV. There the program solves a few k-points and interpolates to the rest, and the search's trials take a coarser mesh. The other methods are such single points on r²SCAN's deciding structures, on 28 k-points, scaled to their own volume of Rh: PBEsol (510 eV, lengths × 0.9943) and RPBE (510 eV, lengths × 1.0142). Lengths, charges and moments are r²SCAN's. A route is a chain of hops that carries Zn on without end, at least partly along the named direction, and its migration barrier is its highest point over that defect's lowest form. A guest and its vacancy or extra atom travel together, within about half the cell's width, so routes on which they part are left out. Each activation energy counts from the lowest state in its own cell, so where the interface binds the mover it can have a higher one than the crystal and still carry more. An activation energy adds the cost of forming that defect from the lowest state of Zn in the same cell, with the host's atoms taken from or given to the perfect crystal.", "known_errors": "In random cases without a gap, a second search, twice as hard and on another potential, changed the easiest direction's value by 0.03 eV on average (2% of the mean value), and by over 0.1 eV in 4 of 32, and the other direction's by 0.02 eV on average (1% of the mean value), and by over 0.1 eV in 3 of 32. In tests, mostly of metals' grain boundaries, a new search in a cell of about twice the area changed the easiest direction's value by 0.15 eV on average (8% of the mean value), and by over 0.1 eV in 7 of 12, and the other direction's by 0.13 eV on average (6% of the mean value), and by over 0.1 eV in 3 of 11. One ordered boundary or interface at 0 K isn't a real one, which is more disordered and has many routes.", "lab_check": "This sort missed its lab check, of activation energies along wires' interfaces. Differences between liners or caps were off by 0.39 eV, or 128% of their measured size. Real liners and caps are often amorphous, and ours are crystals.", "clean_interface": {"method": "r²SCAN", "surface_cells_of_wire_and_partner": [13, 4], "angle_between_their_shortest_lattice_vectors_deg": 13.9, "wire_strain_percent": 0, "partner_principal_strains_percent": [-1.5, -1.5], "wire_thickness_A": 14.8, "partner_thickness_A": 11.1, "wire_atoms_in_a_full_layer": 13, "wire_atoms_added_at_the_interface": 1, "wires_outer_layers": [{"atoms": 1, "spacing_from_the_partners_first_layer_A": -0.61}, {"atoms": 13, "spacing_from_the_partners_first_layer_A": 1.71}], "pairs_across_the_interface": {"Rh-O": {"shortest_A": 1.97, "within_2.5_A": {"pairs_per_nm2": 20.9, "mean_A": 2.13}}, "Rh-Si": {"shortest_A": 2.73, "within_3.04_A": {"pairs_per_nm2": 3.7, "mean_A": 2.9}}}, "work_of_parting_one_layer_within_the_wire_J_m2": 4.72, "found_by": "learned potentials' searches over translations and the number of the wire's atoms, with the lowest forms relaxed in r²SCAN. The orientation and termination were chosen, and the interface was kept sharp."}, "in_the_perfect_crystal": [{"defect": "Zn on a site", "searched": {"PET-MAD": {"starts": 5, "forms": 1}, "r²SCAN": {"forms": 1}}, "forms": [{"form": "A", "Zn": {"neighbours_A": {"Rh": [2.69, 2.69, 2.69, 2.69, 2.69, 2.69, 2.69, 2.69, 2.69, 2.69, 2.69, 2.69]}, "next_atom_beyond_those_A": 3.79, "Voronoi_volume_A3": 13.7, "from_the_nearest_Rh_site_A": 0.0, "Bader_charge_e": 0.52}, "over_the_lowest_form_eV": {"r²SCAN": 0.0}}], "lowest_form_over_the_lowest_state_of_Zn_here_eV": {"r²SCAN": 0.0, "PBEsol": 0.0, "RPBE": 0.0}}, {"defect": "Zn in place of Rh, with one Rh vacancy", "searched": {"PET-MAD": {"starts": 20, "forms": 5, "paths": 11}, "r²SCAN": {"forms": 4, "paths": 2, "further_tops_looked_at": 2}}, "forms": [{"form": "A", "Zn": {"neighbours_A": {"Rh": [2.68, 2.68, 2.68, 2.68, 2.69, 2.69, 2.7, 2.7, 2.7, 2.7, 2.71, 2.73]}, "next_atom_beyond_those_A": 3.77, "Voronoi_volume_A3": 13.8, "from_the_nearest_Rh_site_A": 0.03, "Bader_charge_e": 0.53}, "emptiest_Rh_site_before_it_was_emptied": {"neighbours_A": {"Rh": [2.69, 2.69, 2.69, 2.69, 2.69, 2.69, 2.69, 2.69, 2.69, 2.69, 2.69, 2.69]}, "next_atom_beyond_those_A": 3.8, "Voronoi_volume_A3": 13.7}, "nearest_atom_to_that_site_now_A": 2.63, "Zn_to_that_A": 5.35, "over_the_lowest_form_eV": {"r²SCAN": 0.0}}, {"form": "B", "Zn": {"neighbours_A": {"Rh": [2.65, 2.65, 2.65, 2.65, 2.67, 2.68, 2.72, 2.72, 2.72, 2.72, 2.76]}, "next_atom_beyond_those_A": 3.7, "Voronoi_volume_A3": 14.9, "from_the_nearest_Rh_site_A": 0.08, "Bader_charge_e": 0.5}, "emptiest_Rh_site_before_it_was_emptied": {"neighbours_A": {"Rh": [2.69, 2.69, 2.69, 2.69, 2.69, 2.69, 2.69, 2.69, 2.69, 2.69, 2.69, 2.69]}, "next_atom_beyond_those_A": 3.8, "Voronoi_volume_A3": 13.7}, "nearest_atom_to_that_site_now_A": 2.61, "Zn_to_that_A": 2.61, "over_the_lowest_form_eV": {"r²SCAN": 0.01}}, {"form": "C", "Zn": {"neighbours_A": {"Rh": [2.68, 2.68, 2.68, 2.69, 2.69, 2.69, 2.69, 2.69, 2.69, 2.69, 2.71, 2.71]}, "next_atom_beyond_those_A": 3.79, "Voronoi_volume_A3": 13.8, "from_the_nearest_Rh_site_A": 0.0, "Bader_charge_e": 0.51}, "emptiest_Rh_site_before_it_was_emptied": {"neighbours_A": {"Rh": [2.69, 2.69, 2.69, 2.69, 2.69, 2.69, 2.69, 2.69, 2.69, 2.69, 2.69, 2.69]}, "next_atom_beyond_those_A": 3.8, "Voronoi_volume_A3": 13.7}, "nearest_atom_to_that_site_now_A": 2.64, "Zn_to_that_A": 4.65, "over_the_lowest_form_eV": {"r²SCAN": 0.03}}, {"form": "D", "Zn": {"neighbours_A": {"Rh": [2.68, 2.68, 2.69, 2.69, 2.69, 2.69, 2.69, 2.69, 2.69, 2.69, 2.7, 2.7]}, "next_atom_beyond_those_A": 3.79, "Voronoi_volume_A3": 13.8, "from_the_nearest_Rh_site_A": 0.0, "Bader_charge_e": 0.51}, "emptiest_Rh_site_before_it_was_emptied": {"neighbours_A": {"Rh": [2.69, 2.69, 2.69, 2.69, 2.69, 2.69, 2.69, 2.69, 2.69, 2.69, 2.69, 2.69]}, "next_atom_beyond_those_A": 3.8, "Voronoi_volume_A3": 13.7}, "nearest_atom_to_that_site_now_A": 2.64, "Zn_to_that_A": 6.01, "over_the_lowest_form_eV": {"r²SCAN": 0.07}}], "lowest_form_over_the_lowest_state_of_Zn_here_eV": {"r²SCAN": 1.78, "PBEsol": 2.0, "RPBE": 1.65}, "main_hops": [{"hop": 1, "between_forms": ["B", "B"], "atoms_that_move_A": [["Zn", 2.53]], "Zn_at_the_top": {"neighbours_A": {"Rh": [2.43, 2.43, 2.43, 2.43]}, "next_atom_beyond_those_A": 2.94, "Voronoi_volume_A3": 17.1, "Bader_charge_e": 0.53}, "top_over_its_two_ends_eV": {"r²SCAN": [0.7, 0.7]}, "top_over_the_lowest_form_eV": {"r²SCAN": 0.71}}, {"hop": 2, "between_forms": ["B", "B"], "atoms_that_move_A": [["Rh", 2.65]], "Rh_at_the_top": {"neighbours_A": {"Rh": [2.44, 2.48, 2.5, 2.85, 2.86, 2.97, 2.97], "Zn": [2.45]}, "next_atom_beyond_those_A": 3.47, "Voronoi_volume_A3": 17.2, "Bader_charge_e": -0.0}, "top_over_its_two_ends_eV": {"r²SCAN": [1.69, 1.69]}, "top_over_the_lowest_form_eV": {"r²SCAN": 1.7}}], "lowest_route_in_any_direction": {"hops_in_a_repeat": 4, "repeat_A": 2.69, "highest_hop": 2, "migration_barrier_eV": {"r²SCAN": 1.7, "PBEsol": 1.82, "RPBE": 1.59}}}, {"defect": "Zn as an interstitial, or on a site beside an interstitial Rh atom", "not_calculated": "The learned potential put this defect's forms, and any routes that it found, over 1 eV above another's."}], "at_the_interface": [{"defect": "Zn on a site", "searched": {"PET-MAD": {"starts": 42, "forms": 26}, "r²SCAN": {"forms": 6}}, "forms": [{"form": "A", "Zn": {"height_A": 1.38, "neighbours_A": {"O": [1.92, 1.98, 2.06, 2.07]}, "next_atom_beyond_those_A": 2.55, "Voronoi_volume_A3": 12.0, "from_the_nearest_Rh_site_A": 0.07, "Bader_charge_e": 1.31}, "over_the_lowest_form_eV": {"r²SCAN": 0.0}}], "lowest_form_over_the_lowest_state_of_Zn_here_eV": {"r²SCAN": 0.0, "PBEsol": 0.0, "RPBE": 0.12}}, {"defect": "Zn in place of Rh, with one Rh vacancy", "searched": {"PET-MAD": {"starts": 292, "forms": 332, "paths": 413}, "r²SCAN": {"forms": 28, "paths": 11, "further_tops_looked_at": 29}}, "forms": [{"form": "A", "Zn": {"height_A": 0.68, "neighbours_A": {"O": [1.94, 1.99, 2.05, 2.23]}, "next_atom_beyond_those_A": 2.6, "Voronoi_volume_A3": 12.6, "from_the_nearest_Rh_site_A": 1.87, "Bader_charge_e": 1.24}, "emptiest_Rh_site_before_it_was_emptied": {"height_A": 1.38, "neighbours_A": {"O": [1.97, 2.06, 2.07, 2.1]}, "next_atom_beyond_those_A": 2.46, "Voronoi_volume_A3": 12.4}, "nearest_atom_to_that_site_now_A": 1.65, "Zn_to_that_A": 4.62, "host_atoms_well_off_their_sites": 1, "over_the_lowest_form_eV": {"r²SCAN": 0.0}}, {"form": "B", "Zn": {"height_A": -0.8, "neighbours_A": {"O": [2.03]}, "next_atom_beyond_those_A": 2.62, "Voronoi_volume_A3": 14.9, "from_the_nearest_Rh_site_A": 0.14, "Bader_charge_e": 0.71}, "emptiest_Rh_site_before_it_was_emptied": {"height_A": -1.01, "neighbours_A": {"O": [2.04]}, "next_atom_beyond_those_A": 2.59, "Voronoi_volume_A3": 13.3}, "nearest_atom_to_that_site_now_A": 1.78, "Zn_to_that_A": 2.75, "over_the_lowest_form_eV": {"r²SCAN": 0.99}}, {"form": "C", "Zn": {"height_A": -1.0, "neighbours_A": {"O": [1.9]}, "next_atom_beyond_those_A": 2.57, "Voronoi_volume_A3": 13.6, "from_the_nearest_Rh_site_A": 0.12, "Bader_charge_e": 0.71}, "emptiest_Rh_site_before_it_was_emptied": {"height_A": -0.92, "neighbours_A": {"O": [2.27], "Rh": [2.61, 2.65, 2.67, 2.67, 2.68, 2.7, 2.71, 2.73, 2.77]}, "next_atom_beyond_those_A": 3.11, "Voronoi_volume_A3": 14.8}, "nearest_atom_to_that_site_now_A": 2.31, "Zn_to_that_A": 2.78, "host_atoms_well_off_their_sites": 1, "over_the_lowest_form_eV": {"r²SCAN": 1.04}}, {"form": "D", "Zn": {"height_A": -1.0, "neighbours_A": {"O": [1.9]}, "next_atom_beyond_those_A": 2.58, "Voronoi_volume_A3": 13.4, "from_the_nearest_Rh_site_A": 0.08, "Bader_charge_e": 0.72}, "emptiest_Rh_site_before_it_was_emptied": {"height_A": -0.92, "neighbours_A": {"O": [2.27], "Rh": [2.61, 2.65, 2.67, 2.67, 2.68, 2.7, 2.71, 2.73, 2.77]}, "next_atom_beyond_those_A": 3.11, "Voronoi_volume_A3": 14.8}, "nearest_atom_to_that_site_now_A": 2.29, "Zn_to_that_A": 2.74, "over_the_lowest_form_eV": {"r²SCAN": 1.12}}, {"form": "E", "Zn": {"height_A": -0.91, "neighbours_A": {"O": [1.92]}, "next_atom_beyond_those_A": 2.6, "Voronoi_volume_A3": 14.3, "from_the_nearest_Rh_site_A": 0.13, "Bader_charge_e": 0.74}, "emptiest_Rh_site_before_it_was_emptied": {"height_A": -0.89, "neighbours_A": {"O": [2.26, 2.84, 3.05], "Rh": [2.64, 2.64, 2.64, 2.65, 2.68, 2.71, 2.71, 2.73, 2.74]}, "next_atom_beyond_those_A": 3.26, "Voronoi_volume_A3": 13.5}, "nearest_atom_to_that_site_now_A": 2.57, "Zn_to_that_A": 2.68, "over_the_lowest_form_eV": {"r²SCAN": 1.24}}], "lowest_form_over_the_lowest_state_of_Zn_here_eV": {"r²SCAN": 0.13, "PBEsol": 0.13, "RPBE": 0.0}, "main_hops": [{"hop": 1, "between_forms": ["D", "B"], "atoms_that_move_A": [["Zn", 2.81]], "Zn_at_the_top": {"height_A": -0.95, "neighbours_A": {"O": [1.83]}, "next_atom_beyond_those_A": 2.39, "Voronoi_volume_A3": 16.5, "Bader_charge_e": 0.77}, "top_over_its_two_ends_eV": {"r²SCAN": [0.88, 1.01]}, "top_over_the_lowest_form_eV": {"r²SCAN": 2.0}}, {"hop": 2, "between_forms": ["one that isn't listed", "one that isn't listed"], "atoms_that_move_A": [["Rh", 2.8]], "Rh_at_the_top": {"height_A": -0.9, "neighbours_A": {"Rh": [2.41, 2.47, 2.71, 2.9], "O": [2.44, 2.99, 3.0], "Zn": [2.62]}, "next_atom_beyond_those_A": 3.21, "Voronoi_volume_A3": 17.4, "Bader_charge_e": 0.28, "moment_muB": 0.94}, "top_over_the_lowest_form_eV": {"r²SCAN": 2.46}}, {"hop": 3, "between_forms": ["C", "E"], "atoms_that_move_A": [["Rh", 2.7], ["O", 0.93]], "Rh_at_the_top": {"height_A": -0.91, "neighbours_A": {"O": [2.1, 2.91], "Rh": [2.41, 2.45, 2.83, 2.92], "Zn": [2.62]}, "next_atom_beyond_those_A": 3.24, "Voronoi_volume_A3": 17.8, "Bader_charge_e": 0.31, "moment_muB": 0.75}, "top_over_its_two_ends_eV": {"r²SCAN": [1.5, 1.3]}, "top_over_the_lowest_form_eV": {"r²SCAN": 2.54}}], "lowest_route_along_[-101]": {"hops_in_a_repeat": 19, "repeat_A": {"[-101]": 2.69, "[1-21]": 9.31}, "highest_hop": 3, "migration_barrier_eV": {"r²SCAN": 2.54, "PBEsol": 2.78, "RPBE": 2.5}}, "lowest_route_along_[1-21]": {"hops_in_a_repeat": 19, "repeat_A": {"[-101]": 2.69, "[1-21]": 9.31}, "highest_hop": 3, "migration_barrier_eV": {"r²SCAN": 2.54, "PBEsol": 2.78, "RPBE": 2.5}}}, {"defect": "Zn as an interstitial, or on a site beside an interstitial Rh atom", "searched": {"PET-MAD": {"starts": 310, "forms": 111, "paths": 188}, "r²SCAN": {"forms": 7, "paths": 3, "further_tops_looked_at": 9}}, "forms": [{"form": "A", "Zn": {"height_A": 1.12, "neighbours_A": {"O": [1.95, 2.03, 2.03]}, "next_atom_beyond_those_A": 2.59, "Voronoi_volume_A3": 12.7, "from_the_nearest_Rh_site_A": 2.37, "Bader_charge_e": 1.13}, "host_atoms_well_off_their_sites": 4, "over_the_lowest_form_eV": {"r²SCAN": 0.0}}, {"form": "B", "Zn": {"height_A": 1.26, "neighbours_A": {"O": [1.88, 1.91, 2.08, 2.09]}, "next_atom_beyond_those_A": 2.62, "Voronoi_volume_A3": 11.6, "from_the_nearest_Rh_site_A": 2.56, "Bader_charge_e": 1.29}, "host_atoms_well_off_their_sites": 1, "over_the_lowest_form_eV": {"r²SCAN": 0.07}}, {"form": "C", "Zn": {"height_A": 1.01, "neighbours_A": {"O": [1.87, 1.9]}, "next_atom_beyond_those_A": 2.5, "Voronoi_volume_A3": 12.7, "from_the_nearest_Rh_site_A": 2.42, "Bader_charge_e": 1.03}, "host_atoms_well_off_their_sites": 2, "over_the_lowest_form_eV": {"r²SCAN": 0.22}}, {"form": "D", "Zn": {"height_A": 0.97, "neighbours_A": {"O": [1.84, 2.0, 2.16]}, "next_atom_beyond_those_A": 2.44, "Voronoi_volume_A3": 11.9, "from_the_nearest_Rh_site_A": 2.24, "Bader_charge_e": 1.1}, "host_atoms_well_off_their_sites": 4, "over_the_lowest_form_eV": {"r²SCAN": 0.64}}], "lowest_form_over_the_lowest_state_of_Zn_here_eV": {"r²SCAN": 0.26, "PBEsol": 0.59, "RPBE": 0.71}, "main_hops": [{"hop": 1, "between_forms": ["D", "C"], "atoms_that_move_A": [["Zn", 3.95]], "Zn_at_the_top": {"height_A": 0.94, "neighbours_A": {"O": [1.91]}, "next_atom_beyond_those_A": 2.33, "Voronoi_volume_A3": 11.5, "Bader_charge_e": 1.05}, "top_over_its_two_ends_eV": {"r²SCAN": [0.6, 1.02]}, "top_over_the_lowest_form_eV": {"r²SCAN": 1.24}}, {"hop": 2, "between_forms": ["D", "one that isn't listed"], "atoms_that_move_A": [["Zn", 2.64]], "Zn_at_the_top": {"height_A": 1.18, "neighbours_A": {"O": [1.83, 1.89]}, "next_atom_beyond_those_A": 2.28, "Voronoi_volume_A3": 12.5, "Bader_charge_e": 1.19}, "top_over_the_lowest_form_eV": {"r²SCAN": 1.24}}], "lowest_route_along_[-101]": {"hops_in_a_repeat": 3, "repeat_A": {"[-101]": 6.72, "[1-21]": 6.98}, "highest_hop": 2, "migration_barrier_eV": {"r²SCAN": 1.24, "PBEsol": 1.29, "RPBE": 1.17}}, "lowest_route_along_[1-21]": {"hops_in_a_repeat": 3, "repeat_A": {"[-101]": 6.72, "[1-21]": 6.98}, "highest_hop": 2, "migration_barrier_eV": {"r²SCAN": 1.24, "PBEsol": 1.29, "RPBE": 1.17}}}], "result": {"in the perfect crystal": {"carried_in_r²SCAN_by": "Zn in place of Rh, with one Rh vacancy", "activation_energy_eV": {"r²SCAN": 3.48, "PBEsol": 3.82, "RPBE": 3.24}}, "along [-101]": {"carried_in_r²SCAN_by": "Zn as an interstitial, or on a site beside an interstitial Rh atom", "activation_energy_eV": {"r²SCAN": 1.5, "PBEsol": 1.88, "RPBE": 1.88}}, "along [1-21]": {"carried_in_r²SCAN_by": "Zn as an interstitial, or on a site beside an interstitial Rh atom", "activation_energy_eV": {"r²SCAN": 1.5, "PBEsol": 1.88, "RPBE": 1.88}}, "segregation_energy_eV_negative_if_bound": {"r²SCAN": -0.84, "PBEsol": -0.96, "RPBE": -1.06}, "easiest_top_over_the_lowest_state_in_the_perfect_crystal_eV": {"r²SCAN": 0.67, "PBEsol": 0.92, "RPBE": 0.82}, "easiest_direction_less_the_perfect_crystal_eV": {"r²SCAN": -1.98, "PBEsol": -1.94, "RPBE": -1.36}, "agreement": "The methods agree on the sign. In r²SCAN, PBEsol and RPBE the activation energy is lower along the interface. They span 0.62 eV, or 31% of the largest.", "with_the_segregation_energy_counted": {"about": "That difference plus the segregation energy is the change in the activation energy of the flux of Zn, while it's dilute and in equilibrium with the perfect crystal. A strongly bound one soon fills its sites, and then gains less.", "easiest_direction_less_the_perfect_crystal_eV": {"r²SCAN": -2.81, "PBEsol": -2.9, "RPBE": -2.42}, "agreement": "The methods agree on the sign. In r²SCAN, PBEsol and RPBE that flux has a lower activation energy along the interface. They span 0.48 eV, or 17% of the largest."}, "log10_rates": {"about": "The common logarithm of (kT/h) exp(−E/kT), per second, with that activation energy as E. The prefactor is assumed, and entropies and correlation are left out, so it may be off by a few powers of ten.", "at_100_C": {"easiest direction": {"r²SCAN": -7.4, "PBEsol": -12.5, "RPBE": -12.5, "spread": 5.1}, "perfect crystal": {"r²SCAN": -34.1, "PBEsol": -38.7, "RPBE": -30.9, "spread": 7.8}}, "at_400_C": {"easiest direction": {"r²SCAN": 1.9, "PBEsol": -0.9, "RPBE": -0.9, "spread": 2.8}, "perfect crystal": {"r²SCAN": -12.9, "PBEsol": -15.5, "RPBE": -11.1, "spread": 4.4}}}}, "structures": {"of": "Zn as an interstitial, or on a site beside an interstitial Rh atom, at the interface, relaxed in r²SCAN", "cell_A": [[9.4058, 2.3273, 0.0], [-6.7184, 6.982, 0.0], [1.2485, 0.1723, 25.9086]], "interface_at_z_A": 12.95, "symbols": "Si Si Si Si O O O O O O O O Rh Rh Rh Rh Rh Rh Rh Rh Rh Rh Rh Rh Rh O O O O O O O O Si Si Si Si O O O O O O O O Si Si Si Si O O O O O O O O Si Si Si Si O O O O O O O O Si Si Si Si O O O O O O O O Rh Rh Rh Rh Rh Rh Rh Rh Rh Rh Rh Rh Rh Rh Rh Rh Rh Rh Rh Rh Rh Rh Rh Rh Rh Rh Rh Rh Rh Rh Rh Rh Rh Rh Rh Rh Rh Rh Rh Rh Rh Rh Rh Rh Rh Rh Rh Rh Rh Rh Rh Rh Rh Rh Rh Rh Rh Rh Rh Rh Rh Rh Rh Rh Rh Rh Rh Rh Rh Rh Rh Rh Rh Rh Rh Rh Rh Rh Rh Zn", "lowest_form_A": [[6.76, 2.8, 22.11], [3.54, 5.82, 22.06], [2.09, 1.31, 22.21], [-1.37, 5.14, 22.06], [6.55, 1.61, 23.21], [3.37, 4.38, 22.75], [-4.51, 6.91, 23.08], [-1.42, 3.8, 22.94], [-1.53, 6.42, 23.09], [1.36, 2.38, 23.24], [3.61, 6.9, 23.31], [6.4, 4.16, 22.87], [-2.98, 6.44, 24.56], [2.43, 1.87, 24.94], [1.06, 4.14, 24.84], [-0.33, 6.39, 24.82], [5.12, 1.81, 24.82], [3.71, 4.15, 24.73], [2.33, 6.46, 24.86], [1.05, 8.77, 24.84], [6.4, 4.16, 24.82], [5.03, 6.44, 24.83], [3.72, 8.83, 24.82], [-0.25, 1.8, 24.83], [-1.66, 4.07, 24.86], [4.6, 1.53, 13.81], [0.79, 4.98, 13.73], [9.42, 1.82, 14.02], [5.49, 5.8, 13.61], [-0.05, 7.27, 14.7], [3.16, 3.64, 14.41], [-3.9, 6.07, 14.17], [8.14, 4.22, 14.01], [0.83, 5.99, 15.03], [4.17, 2.56, 15.02], [-3.73, 4.56, 14.8], [8.93, 3.1, 14.85], [5.53, 3.11, 15.7], [2.35, 6.32, 15.44], [0.86, 1.65, 15.46], [-2.16, 4.76, 15.38], [0.28, 5.01, 16.23], [3.43, 1.57, 16.1], [4.84, 6.41, 16.09], [8.12, 2.64, 16.17], [6.63, 2.6, 16.77], [3.36, 6.06, 16.65], [1.94, 1.4, 16.7], [-1.21, 4.72, 16.75], [-0.44, 8.11, 17.31], [3.27, 4.57, 17.27], [-5.0, 6.9, 17.27], [-1.3, 3.25, 17.36], [-1.62, 5.86, 17.83], [1.74, 2.5, 17.85], [3.04, 7.07, 17.87], [6.56, 3.58, 18.05], [-1.02, 7.21, 18.51], [2.5, 3.79, 18.47], [3.67, 8.42, 18.47], [7.27, 4.92, 18.58], [-2.23, 7.95, 19.27], [1.36, 4.69, 19.14], [9.2, 2.32, 19.1], [6.12, 5.96, 18.99], [0.19, 6.95, 19.55], [3.56, 3.38, 19.61], [4.75, 8.09, 19.61], [-1.13, 2.31, 19.82], [1.03, 5.79, 20.28], [4.34, 2.17, 20.35], [5.68, 6.92, 20.2], [9.08, 3.33, 20.36], [5.81, 2.64, 20.81], [2.38, 6.29, 21.02], [1.16, 1.32, 20.88], [-2.44, 5.29, 20.88], [0.11, 5.15, 21.42], [3.56, 1.67, 21.67], [4.92, 6.0, 21.26], [8.28, 2.67, 21.58], [-2.9, 5.52, 1.05], [2.53, 0.86, 1.04], [1.18, 3.2, 1.11], [-0.2, 5.51, 1.03], [-1.52, 7.83, 1.11], [3.85, 3.19, 1.03], [2.5, 5.51, 1.11], [1.17, 7.86, 1.04], [6.54, 3.21, 1.03], [5.16, 5.52, 1.04], [3.87, 7.85, 1.05], [-0.17, 0.85, 1.1], [-1.54, 3.2, 1.1], [-1.51, 4.72, 3.27], [-2.84, 7.05, 3.27], [2.53, 2.39, 3.25], [1.19, 4.73, 3.26], [-0.16, 7.04, 3.24], [5.22, 2.39, 3.27], [3.88, 4.72, 3.25], [2.53, 7.04, 3.28], [7.9, 2.39, 3.24], [6.57, 4.71, 3.25], [-4.19, 4.73, 3.23], [-5.53, 7.04, 3.24], [-0.16, 2.39, 3.26], [-0.14, 3.94, 5.44], [-1.48, 6.26, 5.45], [3.9, 1.61, 5.46], [2.55, 3.94, 5.44], [1.21, 6.27, 5.45], [6.58, 1.61, 5.45], [5.24, 3.94, 5.44], [3.9, 6.27, 5.45], [2.55, 8.59, 5.45], [7.93, 3.94, 5.45], [-2.83, 3.94, 5.44], [-4.17, 6.26, 5.44], [1.21, 1.61, 5.45], [1.22, 3.17, 7.63], [-0.1, 5.5, 7.62], [-1.45, 7.81, 7.66], [3.92, 3.16, 7.65], [2.58, 5.49, 7.65], [1.24, 7.82, 7.64], [6.61, 3.16, 7.64], [5.26, 5.49, 7.61], [3.91, 7.82, 7.65], [-0.12, 0.83, 7.64], [-1.45, 3.16, 7.65], [-2.8, 5.49, 7.64], [2.57, 0.83, 7.64], [2.6, 2.37, 9.81], [1.27, 4.7, 9.8], [-0.08, 7.02, 9.84], [5.3, 2.39, 9.82], [3.96, 4.72, 9.79], [2.6, 7.03, 9.91], [7.98, 2.37, 9.87], [6.64, 4.7, 9.79], [5.28, 7.04, 9.79], [-5.47, 7.0, 9.84], [-0.09, 2.39, 9.84], [-1.45, 4.7, 9.83], [-2.79, 7.02, 9.81], [3.96, 1.61, 11.91], [2.7, 3.9, 11.96], [1.29, 6.21, 11.98], [6.64, 1.59, 11.99], [5.34, 3.92, 11.92], [3.97, 6.26, 11.99], [2.61, 8.6, 12.05], [7.99, 3.96, 12.02], [-2.76, 3.94, 11.93], [-4.14, 6.27, 12.05], [1.29, 1.61, 11.92], [-0.07, 3.94, 11.96], [-1.46, 6.25, 11.97], [-1.95, 6.66, 14.42], [1.33, 3.05, 14.08]], "top_of_the_easiest_route_A": [[6.76, 2.8, 22.11], [3.54, 5.82, 22.06], [2.09, 1.31, 22.21], [-1.37, 5.14, 22.06], [6.55, 1.61, 23.21], [3.37, 4.38, 22.75], [-4.51, 6.91, 23.08], [-1.42, 3.8, 22.94], [-1.53, 6.42, 23.09], [1.36, 2.38, 23.24], [3.61, 6.9, 23.31], [6.4, 4.16, 22.87], [-2.98, 6.44, 24.56], [2.43, 1.87, 24.94], [1.06, 4.14, 24.84], [-0.33, 6.39, 24.82], [5.12, 1.81, 24.82], [3.71, 4.15, 24.73], [2.33, 6.46, 24.86], [1.05, 8.77, 24.84], [6.4, 4.16, 24.82], [5.03, 6.44, 24.83], [3.72, 8.83, 24.82], [-0.25, 1.8, 24.83], [-1.66, 4.07, 24.86], [4.64, 1.56, 13.75], [0.93, 4.97, 13.59], [9.47, 1.8, 13.96], [6.23, 6.05, 13.97], [0.05, 7.22, 14.68], [3.45, 3.77, 14.46], [-3.88, 6.25, 14.26], [7.98, 4.02, 13.98], [0.92, 5.9, 14.94], [4.16, 2.46, 15.05], [-3.58, 4.86, 15.03], [8.96, 3.06, 14.82], [5.57, 3.02, 15.69], [2.43, 6.27, 15.37], [0.82, 1.58, 15.43], [-2.14, 5.16, 15.78], [0.38, 4.99, 16.19], [3.38, 1.56, 16.11], [4.86, 6.45, 16.09], [8.16, 2.53, 16.15], [6.7, 2.54, 16.78], [3.37, 6.1, 16.65], [1.86, 1.44, 16.65], [-1.02, 4.77, 16.92], [-0.44, 8.08, 17.34], [3.33, 4.62, 17.31], [-4.97, 6.95, 17.32], [-1.24, 3.25, 17.36], [-1.31, 5.77, 18.15], [1.7, 2.58, 17.79], [3.0, 7.14, 17.82], [6.62, 3.58, 18.02], [-0.91, 7.26, 18.64], [2.49, 3.82, 18.45], [3.67, 8.45, 18.47], [7.3, 4.92, 18.57], [-2.19, 7.95, 19.32], [1.38, 4.78, 19.11], [9.2, 2.34, 19.11], [6.15, 5.96, 18.97], [0.32, 7.14, 19.67], [3.52, 3.36, 19.6], [4.73, 8.05, 19.61], [-1.13, 2.32, 19.84], [1.05, 5.84, 20.3], [4.33, 2.19, 20.37], [5.68, 6.9, 20.2], [9.08, 3.34, 20.37], [5.8, 2.68, 20.81], [2.38, 6.31, 21.04], [1.17, 1.32, 20.88], [-2.48, 5.28, 20.9], [0.08, 5.15, 21.37], [3.56, 1.69, 21.69], [4.91, 5.96, 21.24], [8.28, 2.67, 21.59], [-2.91, 5.52, 1.04], [2.52, 0.86, 1.03], [1.17, 3.2, 1.1], [-0.21, 5.51, 1.02], [-1.54, 7.83, 1.1], [3.83, 3.2, 1.03], [2.49, 5.51, 1.1], [1.16, 7.86, 1.04], [6.53, 3.21, 1.03], [5.15, 5.52, 1.04], [3.85, 7.85, 1.05], [-0.18, 0.85, 1.1], [-1.55, 3.19, 1.09], [-1.54, 4.71, 3.26], [-2.86, 7.04, 3.26], [2.51, 2.39, 3.24], [1.16, 4.73, 3.25], [-0.19, 7.04, 3.24], [5.2, 2.39, 3.25], [3.85, 4.72, 3.24], [2.5, 7.05, 3.27], [7.88, 2.39, 3.23], [6.54, 4.71, 3.25], [-4.22, 4.73, 3.22], [-5.56, 7.04, 3.24], [-0.18, 2.4, 3.25], [-0.18, 3.94, 5.43], [-1.52, 6.26, 5.44], [3.85, 1.61, 5.44], [2.51, 3.93, 5.42], [1.17, 6.27, 5.44], [6.54, 1.61, 5.43], [5.2, 3.94, 5.43], [3.85, 6.27, 5.43], [2.51, 8.6, 5.44], [7.89, 3.94, 5.44], [-2.87, 3.94, 5.43], [-4.21, 6.26, 5.44], [1.17, 1.61, 5.44], [1.16, 3.17, 7.61], [-0.16, 5.49, 7.62], [-1.51, 7.8, 7.62], [3.85, 3.16, 7.62], [2.52, 5.49, 7.62], [1.18, 7.82, 7.64], [6.56, 3.16, 7.61], [5.21, 5.5, 7.6], [3.87, 7.82, 7.63], [-0.17, 0.83, 7.63], [-1.5, 3.16, 7.64], [-2.85, 5.48, 7.63], [2.51, 0.83, 7.63], [2.54, 2.38, 9.81], [1.2, 4.7, 9.78], [-0.15, 7.03, 9.82], [5.23, 2.35, 9.72], [3.87, 4.72, 9.75], [2.51, 7.05, 9.83], [7.91, 2.38, 9.85], [6.59, 4.72, 9.77], [5.22, 7.05, 9.8], [-5.53, 7.02, 9.85], [-0.16, 2.39, 9.84], [-1.49, 4.7, 9.83], [-2.85, 7.02, 9.8], [3.88, 1.63, 11.88], [1.21, 6.24, 11.95], [6.56, 1.62, 11.95], [5.24, 3.91, 11.78], [3.88, 6.25, 11.9], [2.54, 8.59, 12.01], [7.91, 3.95, 12.0], [-2.84, 3.93, 11.94], [-4.2, 6.25, 12.07], [1.22, 1.61, 11.93], [-0.11, 3.94, 12.0], [-1.52, 6.27, 11.97], [-1.86, 6.73, 14.43], [2.59, 3.92, 11.99], [5.11, 4.61, 14.13]]}, "run_times": ["search for forms and paths on the learned potential PET-MAD, 26 runs (107 to 161 atoms): 2 to 2,204 s each on 8 vCPUs (AMD EPYC, AMD EPYC 9755, Intel Xeon).", "search for forms and paths on the learned potential PET-MAD, 4 runs (159 to 161 atoms): 2 to 7,153 s each on 16 vCPUs (AMD EPYC, AMD EPYC 9755, Intel Xeon).", "force constants on the learned potential PET-MAD, from which DFT's optimiser starts, 24 runs (159 to 161 atoms): 42 to 207 s each on 8 vCPUs (AMD EPYC, AMD EPYC 9755, Intel Xeon).", "r²SCAN relaxations of forms, paths and saddles in the DFT code, 32 runs (159 to 161 atoms): 13 to 192 s each on one H100.", "r²SCAN single point, with a search for lower electronic states, in the DFT code, 23 runs (107 to 161 atoms): 39 to 87 s each on one H100.", "PBEsol stresses of the perfect crystal, for its lattice, in the DFT code (1 atoms): 6 s on 16 vCPUs (AMD EPYC).", "PBEsol single point, with a search for lower electronic states, in the DFT code, 12 runs (107 to 161 atoms): 22 to 36 s each on one H100.", "RPBE stresses of the perfect crystal, for its lattice, in the DFT code (1 atoms): 5 s on 16 vCPUs (AMD EPYC).", "RPBE single point, with a search for lower electronic states, in the DFT code, 11 runs (107 to 161 atoms): 24 to 36 s each on one H100.", "RPBE single point, with a search for lower electronic states, in the DFT code (160 atoms): 27 s on one H200.", "r²SCAN relaxations of forms, paths and saddles in the DFT code, 6 runs (107 to 108 atoms): 219 to 958 s each on 8 vCPUs (AMD EPYC, AMD EPYC 9755).", "r²SCAN single point, with a search for lower electronic states, in the DFT code (108 atoms): 37 s on one H200."]}